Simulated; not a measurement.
{"formula": "OsOCl3", "space_group": "P4_2/mnm", "property": "a calculation that gave no result", "of": {"calculation": "a fit to the energies of spin orders", "settings": {"transition": "Néel"}}, "method": {"name": "a fit to the energies of spin orders, for the crystal as relaxed in r²SCAN+rVV10", "program": "The DFT code for the ground state"}, "notes": ["The remaining notes are on the crystal's structure and ground state.", "Without a U, the gap in r²SCAN+rVV10 of a compound with moments on an open d shell can be several times too narrow.", "The magnetic orders were compared without spin–orbit coupling, which is strong on Os, and can change which is lowest.", "r²SCAN+rVV10 can choose the wrong magnetic order, or give one to a crystal that really has none."], "caution": "The crystal's structure or ground state is in some doubt; see the notes after the results.", "structure": {"cell": {"a": 10.562, "c": 3.703}, "sites": [["Os", "4f", 0.1225, 0.1225, 0], ["O", "4g", 0.3812, 0.6188, 0], ["Cl", "4g", 0.1084, 0.8916, 0], ["Cl", "8i", 0.1099, 0.3355, 0]], "relaxed_in": "r²SCAN+rVV10", "starting_structure": "a guess, made by putting other elements into another crystal's structure, and relaxing or resizing it with learned potentials"}, "ground_state": {"method": "r²SCAN+rVV10", "program": "dft", "energy_above_hull_meV_per_atom": 0, "magnetic_order": "antiferromagnetic"}, "notes_on_the_results": {"notes": ["The calculation in r²SCAN+rVV10 gave no ordering temperature. The couplings were to be fitted to the energies of collinear orders. 10 runs were made, in cells of up to 40 atoms, of which 7 are left out, for moments that changed their sizes or directions. The k-meshes have 24 points. The order's distortion, which is averaged out of the structure, is left out of these runs too. It lowers the calculated order, so the model can understate that order's stability and its ordering temperature. That leaves too few to fix the couplings, so there are no values. Spins that turn over or change size with their order don't follow a Heisenberg model.", "The remaining notes are on the crystal's structure and ground state.", "In its magnetic order, a distortion shifts atoms by up to 0.03 Å, which is averaged out in the structure that is given.", "The ground state's band edges weren't searched for again with spin–orbit coupling, so its gap with that may be too wide."]}, "run_times": {"this_calculation": ["r²SCAN+rVV10 single point, 15 runs (spin-polarised): from 13 s (20 atoms, 40 k-points) to 68 s (40 atoms, 20 k-points) on 16 vCPUs, summing to 6.8 min.", "r²SCAN+rVV10 single point, 2 runs (20 atoms, 40 k-points, spin-polarised): 29 to 40 s each on 4 vCPUs (Intel Xeon).", "Together these used 1.9 vCPU-hours."]}}